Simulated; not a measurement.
{"property": "nucleation of a metal on a surface: a small cluster, flat against heaped", "metal": "Cu", "atoms": 6, "substrate": "Si(100)-(2×1), with one Cl on each dimer atom", "series": ["Cu clusters on Si(100)-(2×1), with one Cl on each dimer atom, by the number of atoms", "Clusters of 6 atoms on Si(100)-(2×1), with one Cl on each dimer atom, by the metal", "Clusters of 6 Cu atoms, by the substrate"], "slab": "The slab was cut from the bulk crystal, with 7 atomic layers and an H-capped back. The lowest 2 layers and their H are held. Its cell has 80 atoms.", "method": "Plane-wave PAW DFT, with a dipole correction, a 2×2 k-mesh shifted off Γ and 0.03 eV of Gaussian smearing, from which the energies are extrapolated to none. r²SCAN+rVV10 (cutoff 510 eV) chose the structures. PBEsol (510 eV) and rev-vdW-DF2 (510 eV) relaxed those again wherever they give a value, with no wider search. All are on r²SCAN+rVV10's lattice. HSE06+D3(BJ) (510 eV) gives single points on r²SCAN+rVV10's structures. In the DFT code each final energy had a search for lower electronic states with collinear spins, which doesn't try every magnetic order. There is no spin–orbit, zero-point or thermal term, and no vibrations were calculated. The free atom is in each method's lowest state, which needn't be the real atom's.", "search": "The learned potentials PET-MAD-S v1.6.0 and PET-OMat-S v1.0.0 (with D3) and a third one relaxed 610 random, grown and altered starts, some of them as deep as the lone adatom, and any that split or came within 4.3 Å of its periodic image was dropped. r²SCAN+rVV10 at 450 eV on a 1×1 k-mesh shifted off Γ began to relax 31 of their low structures, and went on with 10, of which 6 had the full settings. A potential also chose some of the relaxations' steps, but every structure here ends on DFT's own forces (at most 0.06 eV/Å, or 0.08 in the other relaxed methods). The lone adatom was relaxed from a structure that another search had found.", "definitions": "A cluster is heaped if an atom sits on top of others, or stands over 1.2 Å above one and clearly further from the slab, so an upright one counts. Any other is called flat, and can be tilted, puckered or even three-dimensional. Either may be a saddle. One under which a bond of the slab has parted counts apart, as reacted. Reactions, alloying and defects weren't searched for. But for their difference, the energies are of the lower of flat and heaped, and a positive binding is a gain.", "known_errors": "This method missed our own marks against measurements. In r²SCAN+rVV10, dimers' binding on metals had a median error of 47% (0.09 eV; always guessing the measured median gives 34%), too strong in 6 of 14, with the right sign in 10 of 11 changes over 0.1 eV. Lone atoms' binding, nearly all on metals, had a median error of 26% (0.53 eV; always guessing the measured median gives 15%), too strong in 21 of 26, with the right sign in 48 of 62 changes over 0.1 eV. Whether the flat cluster of six is the lower gave the observed wetting in 50 of 59 pairs, and wrongly said 'wets' in 9 and 'does not wet' in 0, while guessing that metals alone are wetted gets 50. No nitride, silica or passivated face was among these. A search of twice the effort from another seed, on 25 random pairs of this sort, ended over 0.1 eV lower for 8 of 129 structures and as much higher for 1 (by at most 1.2 eV, or 11% of that one's binding against free atoms). It found 6 forms that the first hadn't, and missed 3. With a denser mesh (and a metal one layer thicker) or a wider sheet, the binding per atom of 12 clusters of four against free atoms moved by at most 0.09 eV (2%). Heaped less flat moved by at most 0.11 eV (10% of its mean size), but for one case whose new search missed the lowest heap, by 2.0 eV.", "doubts": ["Some of these results are doubtful; see the notes after them."], "note": "Its flat form's atoms differ in height by 1.8 Å, so that form isn't a level layer.", "energies_eV": {"heaped less flat, for the whole cluster (positive if flat is lower)": {"r²SCAN+rVV10": -0.12, "PBEsol": -0.15, "HSE06+D3(BJ)": -0.34}, "binding per atom, against lone adatoms": {"r²SCAN+rVV10": 0.55, "PBEsol": 0.38, "rev-vdW-DF2": 0.6, "HSE06+D3(BJ)": 0.59}, "binding of the last atom, against a lone adatom": {"r²SCAN+rVV10": 0.59, "PBEsol": 0.44, "rev-vdW-DF2": 0.68}, "energy per atom over the bulk metal": {"r²SCAN+rVV10": 1.25, "PBEsol": 1.07, "rev-vdW-DF2": 1.15}, "binding per atom, against free atoms": {"r²SCAN+rVV10": 2.89, "PBEsol": 3.01, "rev-vdW-DF2": 2.45, "HSE06+D3(BJ)": 2.43}, "binding against two clusters, of 4 and 2 atoms": {"r²SCAN+rVV10": 0.86, "PBEsol": 0.64, "rev-vdW-DF2": 0.82, "HSE06+D3(BJ)": 0.85}, "binding against two clusters, of 3 and 3 atoms": {"r²SCAN+rVV10": 0.81, "PBEsol": 0.53, "rev-vdW-DF2": 0.88}}, "agreement_on_the_sign": {"heaped less flat, for the whole cluster (positive if flat is lower)": "all 3 methods agree", "binding per atom, against lone adatoms": "all 4 methods agree"}, "changes_of_form": ["In rev-vdW-DF2 the flat cluster became heaped."], "reacted_over_the_lowest_intact_in_r²SCAN+rVV10_eV": -2.81, "structures_in_r²SCAN+rVV10": {"surface_cell_ang": [[10.87, 0.0], [0.0, 10.87]], "flat": {"shape": "three-dimensional", "raised_atoms": 0, "distances_between_neighbours_ang": [2.33, 2.33, 2.39, 2.39, 2.4, 2.4, 2.54, 2.63], "each_atom's_nearest_in_the_slab_ang": ["Cl 2.32, Si 2.41, Si 2.46, Si 2.54", "Cl 2.32, Si 2.41, Si 2.46, Si 2.54", "Si 2.53, Si 2.54", "Si 2.34, Si 2.45, Si 2.45", "Cl 2.33, Cl 2.39, Si 2.41, Si 2.44", "Cl 2.33, Cl 2.40, Si 2.41, Si 2.44"], "heights_over_the_clean_slab's_highest_atom_but_H_ang": [-0.83, -0.83, -1.04, -2.54, -0.74, -0.74], "largest_move_of_a_slab_atom_but_H_ang": 1.55, "bader_charge_e": 0.82, "atoms'_Hirshfeld_moments_muB": [0.0, 0.0, 0.0, 0.0, 0.0, 0.0], "moment_of_the_cell_muB": 0.0, "highest_filled_and_lowest_empty_level_on_the_mesh_from_the_vacuum_eV": [-5.46, -4.94], "binding_within_the_cluster_lifted_off_and_frozen_eV": 10.18, "binding_of_that_frozen_cluster_to_the_slab_eV": 7.01, "distance_to_its_periodic_image_ang": 6.3, "atoms_from_its_middle_ang": ["Cu 0.09 1.96 0.29", "Cu 1.96 0.09 0.29", "Cu -0.33 -0.33 0.08", "Cu 1.77 1.77 -1.42", "Cu -2.64 -0.84 0.38", "Cu -0.84 -2.64 0.38"], "nearest_slab_atoms_ang": ["Cl 3.96 0.67 1.30", "Cl 0.67 3.96 1.30", "Cl 0.94 -3.16 1.79", "Cl -3.16 0.94 1.79", "Si 0.93 0.93 -3.44", "Cl -4.58 -2.09 1.05", "Cl -2.09 -4.58 1.05", "Si 1.37 -2.14 -0.41", "Si -2.14 1.37 -0.41", "Si -0.28 -3.07 -1.95", "Si -3.07 -0.28 -1.95", "Si -0.54 2.29 -2.07", "Si 2.29 -0.54 -2.07", "Si 0.41 4.21 -0.84", "Si 4.21 0.41 -0.84", "Si -4.96 -1.31 -0.91", "Si -1.31 -4.96 -0.91", "Si 3.68 3.68 -3.21", "Si 2.34 2.34 -4.69"]}, "heaped": {"shape": "three-dimensional", "raised_atoms": 1, "distances_between_neighbours_ang": [2.31, 2.33, 2.34, 2.37, 2.45, 2.45, 2.5, 2.5, 2.6], "each_atom's_nearest_in_the_slab_ang": ["Cl 2.30, Cl 2.44", "Cl 2.19", "Si 2.31, Si 2.34, Si 2.42", "Si 2.31, Si 2.36, Si 2.42", "Si 2.47, Cl 2.49, Si 2.71", "Si 2.38, Si 2.39, Si 2.41"], "heights_over_the_clean_slab's_highest_atom_but_H_ang": [-0.44, -0.6, -2.25, -2.07, -1.31, -2.36], "largest_move_of_a_slab_atom_but_H_ang": 0.93, "bader_charge_e": 0.26, "atoms'_Hirshfeld_moments_muB": [0.0, 0.0, 0.0, 0.0, 0.0, 0.0], "moment_of_the_cell_muB": 0.0, "highest_filled_and_lowest_empty_level_on_the_mesh_from_the_vacuum_eV": [-4.71, -4.26], "binding_within_the_cluster_lifted_off_and_frozen_eV": 10.44, "binding_of_that_frozen_cluster_to_the_slab_eV": 6.88, "distance_to_its_periodic_image_ang": 7.4, "atoms_from_its_middle_ang": ["Cu -0.60 1.15 1.06", "Cu 0.19 -1.16 0.90", "Cu -1.25 -0.44 -0.75", "Cu 1.00 0.63 -0.56", "Cu -1.90 -2.52 0.19", "Cu 2.56 2.33 -0.86"], "nearest_slab_atoms_ang": ["Cl 1.12 -2.92 1.83", "Cl -2.72 0.91 1.92", "Si 2.09 -1.16 -1.52", "Si -2.89 1.11 -0.25", "Si -3.43 -0.98 -1.43", "Si 0.64 0.37 -2.88", "Si 1.92 4.49 -1.64", "Si 3.34 3.07 -2.99", "Si 4.73 1.65 -1.65", "Si -0.88 1.84 -1.49", "Cl 0.28 3.33 1.72", "Si -0.66 -3.70 -1.59", "Cl -2.26 -4.66 1.42", "Si 1.26 -3.06 -0.38", "Si 3.87 -0.15 -0.35", "Si 0.07 3.67 -0.38", "Si -2.07 -2.31 -2.93", "Si -1.64 -5.50 -0.44", "Cl -4.85 -2.44 1.62"]}, "reacted": {"shape": "three-dimensional", "distances_between_neighbours_ang": [2.34, 2.37, 2.38, 2.41, 2.41, 2.45, 2.52, 2.54, 2.57, 2.58, 2.6, 2.63], "each_atom's_nearest_in_the_slab_ang": ["Cl 2.16, Si 2.26", "Cl 2.26, Si 2.56", "Si 2.30, Si 2.38, Si 2.39", "Cl 2.17, Si 2.26", "Cl 2.26, Cl 2.27", "Cl 2.26, Si 2.58"], "heights_over_the_clean_slab's_highest_atom_but_H_ang": [0.18, -0.79, -1.06, 0.19, 1.19, -0.76], "slab_bonds_parted": {"Cl–Si": 2}, "largest_move_of_a_slab_atom_but_H_ang": 2.46, "atoms'_Hirshfeld_moments_muB": [0.0, 0.0, 0.0, 0.0, 0.0, 0.0], "moment_of_the_cell_muB": 0.0, "highest_filled_and_lowest_empty_level_on_the_mesh_from_the_vacuum_eV": [-5.87, -4.83], "distance_to_its_periodic_image_ang": 7.1, "atoms_from_its_middle_ang": ["Cu 0.77 2.15 0.36", "Cu 1.73 -0.10 -0.61", "Cu -0.54 0.55 -0.89", "Cu -2.16 -0.74 0.37", "Cu 0.14 -0.13 1.37", "Cu 0.05 -1.73 -0.59"], "nearest_slab_atoms_ang": ["Cl 1.30 1.54 2.36", "Cl -1.55 -1.25 2.38", "Cl 0.43 -3.76 0.32", "Si 0.01 2.73 -1.69", "Si -2.72 0.01 -1.69", "Cl 3.77 -0.42 0.32", "Si -0.98 1.00 -3.10", "Si 3.85 -0.97 -1.77", "Si 0.99 -3.82 -1.77", "Si 1.79 -1.77 -2.70"]}}, "states_in_HSE06+D3(BJ)": {"flat": {"moment_of_the_cell_muB": 0.0, "highest_filled_and_lowest_empty_level_on_the_mesh_from_the_vacuum_eV": [-5.73, -4.85]}, "heaped": {"moment_of_the_cell_muB": 0.0, "highest_filled_and_lowest_empty_level_on_the_mesh_from_the_vacuum_eV": [-4.72, -4.13]}, "clean slab": {"band_edges_from_the_vacuum_on_a_2x2_mesh_through_Gamma_eV": [-6.49, -4.8]}, "D3's_part_of_heaped_less_flat_which_can_jump_with_coordination_eV": -0.21}, "lone_adatom": {"binding_against_the_free_atom_eV": {"r²SCAN+rVV10": 2.33, "PBEsol": 2.62, "rev-vdW-DF2": 1.85, "HSE06+D3(BJ)": 1.84}, "in_r²SCAN+rVV10": {"each_atom's_nearest_in_the_slab_ang": ["Si 2.38, Si 2.38, Si 2.39, Si 2.39, Si 2.41, Si 2.54"], "heights_over_the_clean_slab's_highest_atom_but_H_ang": [-3.39], "largest_move_of_a_slab_atom_but_H_ang": 0.08, "bader_charge_e": 0.0, "atoms'_Hirshfeld_moments_muB": [0.0], "moment_of_the_cell_muB": 0.0, "work_function_eV": 4.76}}, "free_atom's_unpaired_electrons": {"r²SCAN+rVV10": 1.0, "PBEsol": 1.0, "rev-vdW-DF2": 1.0, "HSE06+D3(BJ)": 1.0}, "bulk_metal_cohesive_energy_eV": {"r²SCAN+rVV10": 4.14, "PBEsol": 4.08, "rev-vdW-DF2": 3.6}, "clean_slab_in_r²SCAN+rVV10": {"band_edges_from_the_vacuum_on_a_2x2_mesh_through_Gamma_eV": [-6.15, -4.9]}, "other_runs": "Those of the lone adatom, the clean slab and the other references are in this pair's record of two atoms, and each smaller cluster's in its own.", "notes_on_the_results": {"doubts": ["The lone adatom lies 3.4 Å below the slab's highest atom but H, and so in the surface or a hollow of it.", "An atom of the flat cluster of 5 lies 1.3 Å below the slab's highest atom but H, and so in the surface or a hollow of it.", "An atom of the heaped cluster of 5 lies 2.3 Å below the slab's highest atom but H, and so in the surface or a hollow of it.", "An atom of the flat cluster lies 2.5 Å below the slab's highest atom but H, and so in the surface or a hollow of it.", "An atom of the heaped cluster lies 2.4 Å below the slab's highest atom but H, and so in the surface or a hollow of it.", "In r²SCAN+rVV10 the lone adatom has sunk into the surface, while 3 of the 6 atoms of the cluster that the energies use lie over 1.5 Å higher. So its bindings against lone adatoms include the cost of bringing those up, and don't say how atoms bind when they meet on top of the surface.", "With 6 Cu a learned potential gave a lower structure that came too near its periodic image, such as an endless chain, so a larger cell may hold a lower and longer shape.", "With 2, 3, 4, 5 and 6 Cu a reacted structure lies lower in r²SCAN+rVV10, so the intact ones that the energies use are only metastable."]}, "run_times": ["relaxations with a learned potential, and not DFT, 4 runs (86 atoms): 1 to 64 s each on one shared H100.", "search for a cluster's structures on the learned potential PET-MAD-S v1.6.0 (86 atoms): 1,283 s on 8 vCPUs (AMD EPYC).", "search for a cluster's structures on the learned potential PET-OMat-S v1.0.0 (86 atoms): 619 s on 8 vCPUs (AMD EPYC).", "r²SCAN+rVV10 points of a first look at a cluster (first steps chosen on PET-MAD-S v1.6.0, corrected to them), in the DFT code, 9 runs (86 atoms): 94 to 182 s each on 8 vCPUs (AMD EPYC, AMD EPYC 9755, Intel Xeon).", "r²SCAN+rVV10 points of a first look at a cluster (first steps chosen on PET-OMat-S v1.0.0, corrected to them), in the DFT code, 9 runs (86 atoms): 81 to 198 s each on 8 vCPUs (AMD EPYC, AMD EPYC 9755, Intel Xeon).", "r²SCAN+rVV10 points of a first look at a cluster, in the DFT code, 5 runs (86 atoms): 70 to 151 s each on 8 vCPUs (AMD EPYC, AMD EPYC 9755, Intel Xeon).", "r²SCAN+rVV10 points that relax a cluster (first steps chosen on PET-OMat-S v1.0.0, corrected to them), in the DFT code, 4 runs (86 atoms): 71 to 160 s each on 8 vCPUs (AMD EPYC, AMD EPYC 9755).", "r²SCAN+rVV10 points that relax a cluster, in the DFT code (86 atoms): 81 s on 8 vCPUs (AMD EPYC).", "r²SCAN+rVV10 points that relax a cluster (first steps chosen on PET-MAD-S v1.6.0, corrected to them), in the DFT code, 4 runs (86 atoms): 29 to 117 s each on 8 vCPUs (AMD EPYC).", "r²SCAN+rVV10 points that relax a cluster, with the search for lower states (first steps chosen on PET-OMat-S v1.0.0, corrected to them), in the DFT code, 3 runs (86 atoms): 252 to 487 s each on 16 vCPUs (AMD EPYC, Intel Xeon).", "r²SCAN+rVV10 points that relax a cluster, with the search for lower states (first steps chosen on PET-MAD-S v1.6.0, corrected to them), in the DFT code, 3 runs (86 atoms): 284 to 667 s each on 16 vCPUs (Intel Xeon).", "search for a cluster's structures at the lone adatom's depth, on the learned potential PET-MAD-S v1.6.0, 3 runs (86 atoms): 238 to 273 s each on 16 vCPUs (AMD EPYC, Intel Xeon).", "search for a cluster's structures at the lone adatom's depth, on the learned potential PET-OMat-S v1.0.0, 3 runs (86 atoms): 169 to 228 s each on 16 vCPUs (AMD EPYC).", "r²SCAN+rVV10 points of a first look at a cluster (first steps chosen on PET-MAD-S v1.6.0, corrected to them), in the DFT code, 4 runs (86 atoms): 20 to 25 s each on one H100.", "r²SCAN+rVV10 points of a first look at a cluster (first steps chosen on PET-OMat-S v1.0.0, corrected to them), in the DFT code, 4 runs (86 atoms): 16 to 38 s each on one H100.", "r²SCAN+rVV10 points that relax a cluster (first steps chosen on PET-MAD-S v1.6.0, corrected to them), in the DFT code (86 atoms): 27 s on one H100.", "PBEsol points that relax a cluster, with the search for lower states (first steps chosen on PET-OMat-S v1.0.0, corrected to them), in the DFT code (86 atoms): 256 s on 16 vCPUs (Intel Xeon).", "rev-vdW-DF2 points that relax a cluster, with the search for lower states (first steps chosen on PET-OMat-S v1.0.0, corrected to them), in the DFT code (86 atoms): 190 s on 16 vCPUs (AMD EPYC).", "HSE06+D3(BJ) single point of a cluster on its slab, with the search for lower states, in the DFT code, 2 runs (86 atoms): 70 s each on one H100.", "r²SCAN+rVV10 single points of a cluster lifted off its slab, with the search for lower states, in the DFT code, 2 runs (6 atoms): 119 to 161 s each on 8 vCPUs (AMD EPYC, Intel Xeon).", "PBEsol points that relax a cluster, with the search for lower states (first steps chosen on PET-MAD-S v1.6.0, corrected to them), in the DFT code (86 atoms): 247 s on 16 vCPUs (Intel Xeon).", "rev-vdW-DF2 points that relax a cluster, with the search for lower states (first steps chosen on PET-MAD-S v1.6.0, corrected to them), in the DFT code (86 atoms): 268 s on 16 vCPUs (Intel Xeon)."]}